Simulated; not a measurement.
{"material": "P6₃/mmc Pt₂B(0001) on Fm-3m Mg₂Si(111)", "family": "metals on semiconductors and insulators", "design": {"substrate": "Mg2Si", "film": "Pt2B", "fit": 1}, "method": "One abrupt interface between two stoichiometric slabs in vacuum, at 0 K, with the film strained to the substrate. Indices are on the axes of each space group's standard setting. Each crystal was relaxed beforehand in r²SCAN+rVV10 in VASP. The learned potential PET-MAD ranked its faces and endings, and with D3 chose the arrangement, and but for magnetic metals and some other magnets set the film's thinning and inner displacements and each slab's far face, which DFT holds as they are. r²SCAN+rVV10 in our DFT code (PAW, 480 eV, dipole correction) relaxed up to 6 Å on each side of the interface, and the same atoms of each slab alone, for up to three pairs of endings. The values are those of the pair with the highest work of separation less the cost of its two cuts, which is the potential's less what the bare slabs gain in DFT. Band edges are those of the unstrained bulk crystals in HSE06, plus any spin–orbit shift from r²SCAN in VASP, lined up by the atoms' potentials in each slab's middle, and followed to the interface along any field there.", "check_against_measurements": {"summary": "The barriers were compared with published measurements on 249 pairs, whatever face was measured and with a pair's two barriers related by its measured gap, and were 0.45 eV off for electrons and 0.53 for holes (root mean square), with the largest misses on wide gaps. Their differences between two substrates under one metal beat predicting none, though for electrons only narrowly without the gaps of over 5 eV, but those between two metals on one substrate didn't: they were 0.44 eV off against 0.38, though 70% of those measured at 0.2 eV or more had the right sign. The works were compared with those of 62 pairs, mostly from liquid drops on ceramics or glass and then raised by 28% (the median by which the solid metals' calculated surface energies exceed their liquids' measured surface tensions), and were 0.76 J/m² too high on average, most of all on nitrides, SiC and diamond, and their differences were worse than predicting none (1.04 against 0.54 J/m²). The dipole is unchecked. Where two metals' barriers were calculated to differ by 0.65 eV or more, the measured difference was typically a third of that, so a ranking of metals is the calculation's, and may not hold in real contacts. The 25 electron barriers that were calculated at 0.6 eV or less, with 1.5 eV or more for holes, were 0.5 eV too low on average. About a fifth of the library was added after this comparison: most of its magnets, ordered alloys and semimetals, every crystal of over 24 atoms, and those with Pr, Nd or a noble gas. Eleven electron barriers with those metals, seven of them Cr's, were then 0.77 eV off, or 0.43 without Cr on BN, which was 2.2 eV too low. Three more were stopped unfinished.", "properties": {"electron barrier": {"bar": "missed, with an error in a change of substrate of 0.63 eV, against a bar of 0.40 and 1.31 for predicting no change", "least_change_taken_as_resolved": "0.65 eV"}, "hole barrier": {"bar": "missed, with an error in a change of substrate of 0.80 eV, against a bar of 0.40 and 1.71 for predicting no change", "least_change_taken_as_resolved": "0.8 eV"}}, "failed": {"a barrier's change between two metals on one substrate": "an error of 0.44 eV, against a bar of 0.40 and 0.38 for predicting no change", "work of separation": "an error in a change of 1.04 J/m², against a bar of 0.45 and 0.54 for predicting no change"}}, "known_limit": "Against measurements of liquid metals on crystals with a gap, this method's works of separation did worse than predicting no change. They are those of ideal, clean faces, and can be many times the measured ones, above all on diamond, SiC and nitrides. Our DFT code often warns that a k-mesh, which is shifted off Γ, lacks the crystal's symmetry. For 107 bulk crystals with that warning, the HSE06 gaps were within 0.1 eV of VASP's. Its effect on the slabs is untested.", "warnings": ["Nothing tests how far the two crystals would react in time, or whether this interface could be grown. Other faces, endings or oxygen contents can give very different values."], "substrate": {"formula": "Mg2Si", "space_group": "Fm-3m", "lattice_lengths_A": [6.322, 6.322, 6.322], "face": "(111)", "cells_in_the_ending": 1, "outer_planes_before_relaxing": "Mg, Si at 0.9 Å, Mg at 1.8 Å", "on_the_relaxed_bare_face": "each element's outermost atom lies at a depth of 0.0 Å for Mg and 0.7 Å for Si", "hse06_gap_eV": 0.54, "r2scan_rvv10_gap_without_spin_orbit_coupling_eV": 0.4, "spin_orbit_coupling_included": false, "bare_ionisation_energy_eV": 3.43, "bare_electron_affinity_eV": 2.9}, "film": {"formula": "Pt2B", "space_group": "P6_3/mmc", "lattice_lengths_A": [2.923, 2.923, 10.326], "face": "(0001)", "cells_in_the_ending": 1, "outer_planes_before_relaxing": "Pt, B at 1.4 Å, Pt at 2.8 Å", "on_the_relaxed_bare_face": "each element's outermost atom lies at a depth of 0.0 Å for Pt and 1.4 Å for B", "note": "The lattice lengths are the unstrained crystal's, and the bare levels the strained film's.", "bare_work_function_eV": 5.42}, "fit": "7 cells of Pt₂B(0001) on 3 of Mg₂Si(111), with [1-540] along [1-21], in 51.9 Å² and 126 atoms; the film is strained by +0.1% and +0.1% in the plane and +0.1% along its normal", "values": {"electron_barrier_eV": 0.05, "hole_barrier_eV": 0.49, "work_of_separation_J_per_m2": 2.32, "shortest_distance_across_A": 2.49, "interface_dipole_eV": 2.48}, "standard_errors": {}, "definitions": {"electron_barrier_eV": "The substrate's conduction edge less the Fermi level.", "hole_barrier_eV": "The Fermi level less the substrate's valence edge.", "work_of_separation_J_per_m2": "The energy to part the interface into two relaxed slabs, with the film still strained.", "shortest_distance_across_A": "The shortest distance between an atom of the substrate and one of the film.", "interface_dipole_eV": "How far joining raises the film's levels against the substrate's, from where a common vacuum level puts them."}, "search": ["the learned potential PET-MAD, with D3's dispersion, relaxed 32 placings, and has a work of separation of 2.21 J/m² for this one", "Mg₂Si ends, before relaxing and in one cell of its face, in Mg, Si at 0.9 Å, Mg at 1.8 Å", "Pt₂B ends, before relaxing and in one cell of its face, in Pt, B at 1.4 Å, Pt at 2.8 Å"], "other_endings": [], "bonding": "shortest distance across 2.49 Å (Pt–Mg, the film's atom first); contacts within 1.17 times their covalent radii and 0.7 Å of both atoms' shortest: Pt–Mg 15.4 per nm² at 2.49–3.11 Å, Pt–Si 7.7 per nm² at 2.51–2.70 Å", "structure": {"cell_A": [[0.0, 7.743, 0.0], [-6.705, -3.871, 0.0], [0.0, 0.0, 51.84]], "symbols": "Mg Si Mg Mg Si Mg Mg Si Mg Mg Si Mg Mg Si Mg Mg Si Mg Mg Si Mg Mg Si Mg Mg Si Mg Mg Si Mg Mg Si Mg Mg Si Mg Mg Si Mg Mg Si Mg Mg Si Mg Mg Si Mg Mg Si Mg Mg Si Mg Mg Si Mg Mg Si Mg Mg Si Mg Pt B Pt Pt B Pt Pt B Pt Pt B Pt Pt B Pt Pt B Pt Pt B Pt Pt B Pt Pt B Pt Pt B Pt Pt B Pt Pt B Pt Pt B Pt Pt B Pt Pt B Pt Pt B Pt Pt B Pt Pt B Pt Pt B Pt Pt B Pt Pt B Pt", "substrate_atoms": 63, "positions_from_the_learned_potential_A": [[-4.47, 2.58, 6.77], [-4.47, 0.0, 7.45], [-2.23, 1.29, 8.44], [-4.47, 0.0, 10.22], [-2.23, 1.29, 11.15], [-4.47, 2.58, 12.05], [-2.24, 1.29, 13.88], [-4.47, 2.58, 14.79], [-4.47, -0.0, 15.7], [-4.47, 2.58, 17.53], [-4.47, -0.0, 18.44], [-2.24, 1.29, 19.35], [-4.47, -0.0, 21.18], [-2.24, 1.29, 22.09], [-4.47, 2.58, 23.0], [-2.24, 1.29, 24.82], [-4.47, 2.59, 25.75], [-4.49, -0.01, 26.62], [-4.47, 2.6, 28.45], [-4.5, 0.02, 29.31], [-2.26, 1.26, 29.9], [-6.71, -1.29, 6.77], [-6.71, -3.87, 7.45], [-4.47, -2.58, 8.44], [-6.7, 3.87, 10.22], [-4.47, -2.58, 11.15], [-0.0, 2.58, 12.05], [-4.47, -2.58, 13.88], [-6.71, -1.29, 14.79], [0.0, 0.0, 15.7], [-6.71, -1.29, 17.53], [0.0, 0.0, 18.44], [-4.47, -2.58, 19.35], [0.0, 0.0, 21.18], [-4.47, 5.16, 22.09], [-6.71, -1.29, 23.0], [-4.47, 5.16, 24.82], [-0.01, 2.56, 25.7], [-6.7, 3.86, 26.69], [-0.04, 2.55, 28.37], [-6.7, 3.83, 29.63], [-4.49, -2.49, 29.82], [-2.23, -1.29, 6.77], [-2.23, 3.87, 7.45], [-6.7, 1.29, 8.44], [-2.23, 3.87, 10.22], [-6.7, 1.29, 11.15], [-2.24, 6.45, 12.05], [-0.0, 5.16, 13.88], [-2.24, 6.45, 14.79], [-2.24, 3.87, 15.7], [-2.24, 6.45, 17.53], [-2.24, 3.87, 18.44], [-0.0, 5.16, 19.35], [-2.24, 3.87, 21.18], [0.0, 5.16, 22.09], [-2.24, 6.45, 23.0], [0.0, 5.16, 24.82], [-2.23, -1.28, 25.72], [-2.22, 3.88, 26.65], [-2.22, -1.28, 28.41], [-2.25, 3.87, 29.4], [-0.01, 5.07, 29.85], [-1.44, 4.13, 45.07], [-3.04, 3.58, 43.73], [-1.44, 4.14, 42.28], [-3.04, 3.58, 39.91], [-1.45, 4.14, 38.52], [-3.04, 3.58, 37.13], [-1.41, 4.15, 34.62], [-3.06, 3.52, 33.54], [-1.52, 4.06, 31.79], [-3.36, 1.92, 45.07], [-4.95, 1.37, 43.73], [-3.36, 1.92, 42.28], [-4.96, 1.37, 39.91], [-3.36, 1.92, 38.52], [-4.96, 1.37, 37.13], [-3.4, 1.87, 34.86], [-5.04, 1.38, 33.34], [-3.4, 1.93, 32.13], [-0.49, 1.36, 45.07], [-2.08, 0.81, 43.73], [-0.48, 1.37, 42.28], [-2.08, 0.82, 39.91], [-0.49, 1.37, 38.52], [-2.09, 0.82, 37.13], [-0.53, 1.42, 34.68], [-2.08, 0.82, 33.36], [-0.39, 1.38, 31.83], [-5.28, -0.3, 45.07], [-0.16, 3.03, 43.73], [-5.27, -0.29, 42.28], [-0.17, 3.03, 39.91], [-5.28, -0.29, 38.52], [-0.17, 3.03, 37.13], [-5.28, -0.31, 34.6], [-0.14, 3.06, 33.18], [-5.2, -0.25, 31.71], [-2.4, -0.85, 45.07], [-4.0, -1.4, 43.73], [-2.4, -0.84, 42.28], [-4.0, -1.39, 39.91], [-2.4, -0.84, 38.52], [-4.0, -1.39, 37.13], [-2.37, -0.84, 34.8], [-3.93, -1.37, 33.41], [-2.39, -0.84, 32.01], [-6.23, 2.47, 45.07], [-1.12, 5.79, 43.73], [-6.23, 2.48, 42.28], [-1.13, 5.8, 39.91], [-6.24, 2.48, 38.52], [-1.13, 5.8, 37.13], [-6.24, 2.5, 34.76], [-1.11, 5.78, 33.3], [-6.25, 2.58, 31.97], [-4.32, 4.68, 45.07], [-5.91, 4.13, 43.73], [-4.32, 4.69, 42.28], [-5.92, 4.14, 39.91], [-4.32, 4.69, 38.52], [-5.92, 4.14, 37.13], [-4.29, 4.7, 34.92], [-5.89, 4.2, 33.51], [-4.28, 4.68, 32.24]], "relaxed_positions_A": [[-4.47, 2.58, 6.77], [-4.47, 0.0, 7.45], [-2.23, 1.29, 8.44], [-4.47, 0.0, 10.22], [-2.23, 1.29, 11.15], [-4.47, 2.58, 12.05], [-2.24, 1.29, 13.88], [-4.47, 2.58, 14.79], [-4.47, 0.0, 15.7], [-4.47, 2.58, 17.53], [-4.47, 0.0, 18.44], [-2.24, 1.29, 19.35], [-4.47, 0.0, 21.18], [-2.24, 1.29, 22.09], [-4.47, 2.58, 23.0], [-2.24, 1.29, 24.82], [-4.47, 2.59, 25.76], [-4.49, -0.01, 26.65], [-4.46, 2.57, 28.49], [-4.48, -0.01, 29.36], [-2.24, 1.24, 29.92], [-6.71, -1.29, 6.77], [-6.71, -3.87, 7.45], [-4.47, -2.58, 8.44], [-6.7, 3.87, 10.22], [-4.47, -2.58, 11.15], [0.0, 2.58, 12.05], [-4.47, -2.58, 13.88], [-6.71, -1.29, 14.79], [0.0, 0.0, 15.7], [-6.71, -1.29, 17.53], [0.0, 0.0, 18.44], [-4.47, -2.58, 19.35], [0.0, 0.0, 21.18], [-4.47, 5.16, 22.09], [-6.71, -1.29, 23.0], [-4.47, 5.16, 24.82], [-0.0, 2.56, 25.72], [-6.7, 3.85, 26.72], [-0.04, 2.53, 28.41], [-6.69, 3.81, 29.64], [-4.47, -2.52, 29.79], [-2.23, -1.29, 6.77], [-2.23, 3.87, 7.45], [-6.7, 1.29, 8.44], [-2.23, 3.87, 10.22], [-6.7, 1.29, 11.15], [-2.24, 6.45, 12.05], [0.0, 5.16, 13.88], [-2.24, 6.45, 14.79], [-2.24, 3.87, 15.7], [-2.24, 6.45, 17.53], [-2.24, 3.87, 18.44], [0.0, 5.16, 19.35], [-2.24, 3.87, 21.18], [0.0, 5.16, 22.09], [-2.24, 6.45, 23.0], [0.0, 5.16, 24.82], [-2.23, -1.29, 25.74], [-2.22, 3.88, 26.66], [-2.2, -1.29, 28.45], [-2.24, 3.85, 29.42], [-0.0, 5.05, 29.88], [-1.44, 4.15, 45.06], [-3.03, 3.6, 43.72], [-1.44, 4.16, 42.27], [-3.04, 3.61, 39.9], [-1.44, 4.16, 38.51], [-3.04, 3.61, 37.13], [-1.41, 4.16, 34.61], [-3.07, 3.56, 33.52], [-1.55, 4.08, 31.82], [-3.35, 1.94, 45.06], [-4.95, 1.39, 43.72], [-3.35, 1.95, 42.27], [-4.95, 1.4, 39.9], [-3.36, 1.95, 38.51], [-4.95, 1.39, 37.13], [-3.42, 1.9, 34.83], [-5.02, 1.41, 33.36], [-3.4, 1.96, 32.11], [-0.48, 1.39, 45.06], [-2.07, 0.84, 43.72], [-0.48, 1.39, 42.27], [-2.08, 0.84, 39.9], [-0.48, 1.39, 38.51], [-2.08, 0.84, 37.13], [-0.53, 1.44, 34.7], [-2.09, 0.86, 33.36], [-0.42, 1.4, 31.87], [-5.27, -0.27, 45.06], [-0.16, 3.05, 43.72], [-5.27, -0.26, 42.27], [-0.16, 3.05, 39.9], [-5.27, -0.26, 38.51], [-0.16, 3.05, 37.13], [-5.28, -0.28, 34.59], [-0.15, 3.08, 33.2], [-5.19, -0.23, 31.77], [-2.4, -0.83, 45.06], [-3.99, -1.38, 43.72], [-2.39, -0.82, 42.27], [-3.99, -1.37, 39.9], [-2.4, -0.82, 38.51], [-4.0, -1.37, 37.13], [-2.35, -0.8, 34.77], [-3.92, -1.36, 33.43], [-2.39, -0.83, 31.98], [-6.23, 2.49, 45.06], [-1.12, 5.81, 43.72], [-6.23, 2.5, 42.27], [-1.12, 5.82, 39.9], [-6.23, 2.5, 38.51], [-1.12, 5.82, 37.13], [-6.25, 2.54, 34.73], [-1.11, 5.8, 33.31], [-6.27, 2.61, 31.96], [-4.31, 4.7, 45.06], [-5.91, 4.16, 43.72], [-4.31, 4.71, 42.27], [-5.91, 4.16, 39.9], [-4.31, 4.71, 38.51], [-5.91, 4.16, 37.13], [-4.28, 4.73, 34.9], [-5.89, 4.23, 33.52], [-4.31, 4.72, 32.22]], "largest_force_eV_per_A": 0.017}, "run_times": ["structure search with the learned potential PET-MAD and D3 (126 atoms): 98 s on 16 vCPUs (Intel Xeon).", "r²SCAN+rVV10 potentials and edges of a bulk crystal in our DFT code (3 atoms): 5 s on 16 vCPUs (AMD EPYC).", "HSE06 band edges of a bulk crystal in our DFT code (3 atoms): 7 s on 16 vCPUs (AMD EPYC).", "r²SCAN+rVV10 relaxation of a slab in our DFT code, 3 runs (63 to 126 atoms): 149 to 1,018 s each on 16 vCPUs (Intel Xeon).", "r²SCAN+rVV10 single point of a slab in our DFT code, 3 runs (63 to 126 atoms): 135 to 942 s each on 16 vCPUs (Intel Xeon)."]}